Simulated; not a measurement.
{"material": "R-3m CuAlO₂(01-12) on P-4m2 InGaAs₂(112) [zincblende (110)]", "family": "junctions of semiconductors and insulators", "design": {"substrate": "InGaAs2", "film": "CuAlO2", "fit": 1}, "method": "One abrupt interface between two stoichiometric slabs in vacuum, at 0 K, with the film strained to the substrate. Indices are on the axes of each space group's standard setting. Each crystal was relaxed beforehand in r²SCAN+rVV10 in VASP. The learned potential PET-MAD ranked its faces and endings, and with D3 chose the arrangement, and but for magnetic metals and some other magnets set the film's thinning and inner displacements and each slab's far face, which DFT holds as they are. r²SCAN+rVV10 in our DFT code (PAW, 480 eV, dipole correction) relaxed up to 6 Å on each side of the interface, and the same atoms of each slab alone, for up to three pairs of endings. The values are those of the pair with the highest work of separation less the cost of its two cuts, which is the potential's less what the bare slabs gain in DFT. Band edges are those of the unstrained bulk crystals in HSE06, plus any spin–orbit shift from r²SCAN in VASP, lined up by the atoms' potentials in each slab's middle, and followed to the interface along any field there.", "check_against_measurements": {"summary": "The valence offsets were compared with published measurements on 103 pairs, whatever face was measured, and the conduction offsets on 40, many of them derived from measured gaps. They were 0.91 and 0.93 eV off (root mean square). Half of the valence offsets were within 0.38 eV, but 19 missed by over 1 eV, and the worst by 3.9 eV. Sorted afterwards, those with a face that is said to be made neutral by a partly filled plane, or with a warning of a field, did no better than predicting no change, and those with a gap of over 6 eV were about 1.2 eV off. The work and the dipole are unchecked. About a fifth of the library was added after this comparison: most of its magnets, ordered alloys and semimetals, every crystal of over 24 atoms, and those with Pr, Nd or a noble gas.", "properties": {"valence offset": {"bar": "missed, with a mean error in a change of 0.92 eV, against a bar of 0.35 and 1.76 for predicting no change", "least_change_taken_as_resolved": "0.95 eV"}, "conduction offset": {"bar": "missed, with a mean error in a change of 0.70 eV, against a bar of 0.35 and 1.42 for predicting no change", "least_change_taken_as_resolved": "0.95 eV"}}}, "known_limit": "Our DFT code often warns that a k-mesh, which is shifted off Γ, lacks the crystal's symmetry. For 107 bulk crystals with that warning, the HSE06 gaps were within 0.1 eV of VASP's. Its effect on the slabs is untested.", "warnings": ["InGaAs₂ is a small ordered cell, which stands for a crystal whose mixed atoms are usually disordered. Its gap and band edges may differ from a random one's by a few tenths of an eV.", "Nothing tests how far the two crystals would react in time, or whether this interface could be grown. Other faces, endings or oxygen contents can give very different values."], "substrate": {"formula": "InGaAs2", "space_group": "P-4m2", "lattice_lengths_A": [4.129, 4.129, 5.929], "face": "(112)", "cells_in_the_ending": 1, "outer_planes_before_relaxing": "InGaAs₂, InGaAs₂ at 2.2 Å", "on_the_relaxed_bare_face": "each element's outermost atom lies at a depth of 0.0 Å for As, 0.7 Å for In and 0.8 Å for Ga", "hse06_gap_eV": 0.56, "r2scan_rvv10_gap_without_spin_orbit_coupling_eV": 0.33, "spin_orbit_coupling_included": true, "bare_ionisation_energy_eV": 5.05, "bare_electron_affinity_eV": 4.49}, "film": {"formula": "CuAlO2", "space_group": "R-3m", "lattice_lengths_A": [2.834, 2.834, 16.945], "face": "(01-12)", "cells_in_the_ending": 1, "outer_planes_before_relaxing": "O, CuAl at 0.5 Å, O at 1.0 Å, O at 2.4 Å", "on_the_relaxed_bare_face": "each element's outermost atom lies at a depth of 0.0 Å for O, 0.5 Å for Cu and 0.6 Å for Al", "note": "The lattice lengths are the unstrained crystal's, and the bare levels the strained film's.", "hse06_gap_eV": 3.5, "r2scan_rvv10_gap_without_spin_orbit_coupling_eV": 2.24, "spin_orbit_coupling_included": true, "bare_ionisation_energy_eV": 6.06, "bare_electron_affinity_eV": 2.56}, "fit": "3 cells of CuAlO₂(01-12) on 1 of InGaAs₂(112), with [01-1-1] along [1-10], in 48.6 Å² and 140 atoms; the film is strained by −0.7% and −2.1% in the plane and +1.0% along its normal", "values": {"valence_offset_eV": -1.4, "conduction_offset_eV": 1.54, "work_of_separation_J_per_m2": 0.83, "shortest_distance_across_A": 2.15, "interface_dipole_eV": -0.39, "alignment": "straddling (type I), with the lower conduction edge in InGaAs₂ and the higher valence edge in InGaAs₂"}, "standard_errors": {}, "definitions": {"valence_offset_eV": "The film's valence edge less the substrate's.", "conduction_offset_eV": "The film's conduction edge less the substrate's.", "work_of_separation_J_per_m2": "The energy to part the interface into two relaxed slabs, with the film still strained.", "shortest_distance_across_A": "The shortest distance between an atom of the substrate and one of the film.", "interface_dipole_eV": "How far joining raises the film's levels against the substrate's, from where a common vacuum level puts them."}, "search": ["the learned potential PET-MAD, with D3's dispersion, relaxed 32 placings, and has a work of separation of 0.75 J/m² for this one", "InGaAs₂ ends, before relaxing and in one cell of its face, in InGaAs₂, InGaAs₂ at 2.2 Å", "CuAlO₂ ends, before relaxing and in one cell of its face, in O, CuAl at 0.5 Å, O at 1.0 Å, O at 2.4 Å", "InGaAs₂'s indices are on its ordered cell's axes, and its (112) is the (110) face of its parent zincblende"], "other_endings": [], "bonding": "shortest distance across 2.15 Å (O–Ga, the film's atom first); contacts within 1.17 times their covalent radii and 0.7 Å of both atoms' shortest: O–Ga 2.1 per nm² at 2.15 Å, Cu–As 4.1 per nm² at 2.64–2.78 Å, Cu–Ga 2.1 per nm² at 2.66 Å, Cu–In 4.1 per nm² at 2.85–2.91 Å", "structure": {"cell_A": [[5.839, 0.0, 0.0], [0.0, 8.321, 0.0], [0.0, 0.0, 53.76]], "symbols": "As In Ga As As In Ga As As In Ga As As In Ga As As In Ga As As In Ga As As In Ga As As In Ga As As In Ga As As In Ga As As In Ga As O Cu Al O O Cu Al O O Cu Al O O Cu Al O O Cu Al O O Cu Al O O Cu Al O O Cu Al O O Cu Al O O Cu Al O O Cu Al O O Cu Al O O Cu Al O O Cu Al O O Cu Al O O Cu Al O O Cu Al O O Cu Al O O Cu Al O O Cu Al O O Cu Al O O Cu Al O O Cu Al O O Cu Al O", "substrate_atoms": 44, "positions_from_the_learned_potential_A": [[4.31, 1.68, 6.56], [5.43, 3.92, 7.3], [5.42, 8.0, 7.36], [4.08, 6.08, 6.72], [1.47, 7.96, 8.9], [2.94, 1.8, 8.83], [2.93, 5.97, 8.91], [1.48, 3.97, 9.07], [4.37, 5.92, 10.95], [5.82, 8.09, 11.07], [5.82, 3.9, 11.06], [4.33, 1.92, 11.09], [1.46, 3.85, 13.04], [2.92, 6.02, 13.12], [2.92, 1.86, 13.12], [1.46, 8.18, 13.21], [4.38, 1.8, 15.12], [5.84, 3.97, 15.2], [-0.0, 8.13, 15.2], [4.38, 6.13, 15.29], [1.46, 8.08, 17.2], [2.92, 1.92, 17.28], [2.92, 6.08, 17.28], [1.46, 4.09, 17.37], [4.38, 6.03, 19.28], [-0.0, 8.19, 19.36], [5.84, 4.03, 19.36], [4.38, 2.04, 19.45], [1.46, 3.98, 21.36], [2.92, 6.15, 21.44], [2.92, 1.98, 21.44], [1.46, 8.31, 21.53], [4.37, 1.9, 23.43], [5.81, 4.08, 23.51], [0.03, 8.25, 23.54], [4.39, 6.26, 23.6], [1.46, 8.17, 25.58], [2.94, 2.01, 25.61], [2.95, 6.18, 25.6], [1.51, 4.19, 25.61], [4.15, 5.97, 27.73], [5.56, 8.22, 27.54], [5.82, 4.15, 27.49], [4.31, 2.25, 27.8], [2.32, 5.52, 47.2], [4.09, 5.51, 46.69], [1.35, 4.13, 46.61], [0.06, 5.51, 46.24], [1.62, 4.13, 44.77], [3.4, 4.13, 44.28], [0.46, 5.52, 44.3], [5.17, 4.13, 43.78], [0.94, 5.52, 42.44], [2.72, 5.51, 41.92], [5.64, 4.13, 41.92], [4.49, 5.51, 41.39], [0.27, 4.14, 40.07], [2.04, 4.13, 39.54], [4.96, 5.52, 39.54], [3.81, 4.12, 39.01], [5.43, 5.52, 37.69], [1.36, 5.51, 37.15], [4.28, 4.13, 37.16], [3.13, 5.51, 36.63], [4.75, 4.14, 35.31], [0.68, 4.13, 34.77], [3.6, 5.52, 34.78], [2.45, 4.13, 34.23], [4.09, 5.51, 32.92], [0.02, 5.51, 32.36], [2.93, 4.13, 32.36], [1.79, 5.52, 31.83], [3.41, 4.13, 30.49], [5.27, 4.11, 30.09], [2.28, 5.55, 29.92], [1.2, 4.14, 29.28], [2.32, 8.29, 47.2], [4.09, 8.29, 46.69], [1.35, 6.9, 46.61], [0.06, 8.29, 46.24], [1.62, 6.9, 44.77], [3.4, 6.9, 44.28], [0.46, 8.29, 44.3], [5.17, 6.9, 43.78], [0.94, 8.29, 42.44], [2.72, 8.29, 41.92], [5.64, 6.9, 41.92], [4.49, 8.28, 41.39], [0.27, 6.91, 40.07], [2.04, 6.9, 39.54], [4.96, 8.29, 39.54], [3.81, 6.9, 39.01], [5.43, 8.3, 37.69], [1.36, 8.29, 37.15], [4.28, 6.9, 37.16], [3.13, 8.28, 36.63], [4.75, 6.91, 35.31], [0.68, 6.9, 34.77], [3.6, 8.29, 34.78], [2.46, 6.89, 34.25], [4.08, 8.29, 32.94], [0.0, 8.29, 32.44], [2.94, 6.89, 32.41], [1.77, 8.29, 31.94], [3.43, 6.94, 30.57], [5.25, 6.9, 30.05], [2.18, 8.3, 30.15], [1.2, 6.95, 29.44], [2.32, 2.74, 47.2], [4.09, 2.74, 46.69], [1.35, 1.36, 46.61], [0.06, 2.74, 46.24], [1.62, 1.35, 44.77], [3.4, 1.35, 44.28], [0.46, 2.74, 44.3], [5.17, 1.35, 43.78], [0.94, 2.74, 42.44], [2.72, 2.74, 41.92], [5.64, 1.36, 41.92], [4.49, 2.74, 41.39], [0.27, 1.36, 40.07], [2.04, 1.35, 39.54], [4.96, 2.74, 39.54], [3.81, 1.35, 39.01], [5.43, 2.75, 37.69], [1.36, 2.74, 37.15], [4.28, 1.36, 37.16], [3.13, 2.74, 36.63], [4.75, 1.36, 35.31], [0.68, 1.35, 34.77], [3.6, 2.74, 34.78], [2.46, 1.36, 34.25], [4.09, 2.75, 32.92], [0.01, 2.75, 32.37], [2.94, 1.37, 32.41], [1.78, 2.75, 31.84], [3.43, 1.32, 30.59], [5.25, 1.36, 30.03], [2.27, 2.72, 29.95], [1.23, 1.32, 29.45]], "relaxed_positions_A": [[4.31, 1.68, 6.56], [5.43, 3.92, 7.3], [5.42, 8.0, 7.36], [4.08, 6.08, 6.72], [1.47, 7.96, 8.9], [2.94, 1.8, 8.83], [2.93, 5.97, 8.91], [1.48, 3.97, 9.07], [4.37, 5.92, 10.95], [5.82, 8.09, 11.07], [5.82, 3.9, 11.06], [4.33, 1.92, 11.09], [1.46, 3.85, 13.04], [2.92, 6.02, 13.12], [2.92, 1.86, 13.12], [1.46, 8.18, 13.21], [4.38, 1.8, 15.12], [5.84, 3.97, 15.2], [0.0, 8.13, 15.2], [4.38, 6.13, 15.29], [1.46, 8.08, 17.2], [2.92, 1.92, 17.28], [2.92, 6.08, 17.28], [1.46, 4.09, 17.37], [4.38, 6.03, 19.28], [0.0, 8.19, 19.36], [5.84, 4.03, 19.36], [4.38, 2.04, 19.45], [1.46, 3.98, 21.36], [2.92, 6.15, 21.44], [2.92, 1.98, 21.44], [1.46, 8.31, 21.53], [4.37, 1.89, 23.43], [5.8, 4.07, 23.5], [0.03, 8.24, 23.54], [4.39, 6.26, 23.59], [1.46, 8.15, 25.58], [2.94, 2.01, 25.61], [2.96, 6.17, 25.6], [1.51, 4.19, 25.61], [4.16, 5.96, 27.73], [5.6, 8.22, 27.59], [5.85, 4.15, 27.51], [4.32, 2.25, 27.8], [2.29, 5.52, 47.21], [4.07, 5.52, 46.7], [1.32, 4.14, 46.62], [0.04, 5.52, 46.25], [1.6, 4.13, 44.78], [3.37, 4.13, 44.29], [0.44, 5.52, 44.32], [5.14, 4.13, 43.79], [0.92, 5.52, 42.46], [2.69, 5.52, 41.93], [5.61, 4.14, 41.93], [4.46, 5.52, 41.4], [0.24, 4.14, 40.08], [2.01, 4.13, 39.55], [4.93, 5.52, 39.55], [3.78, 4.13, 39.02], [5.41, 5.53, 37.7], [1.33, 5.52, 37.17], [4.25, 4.14, 37.17], [3.1, 5.52, 36.64], [4.73, 4.14, 35.32], [0.66, 4.13, 34.78], [3.58, 5.52, 34.79], [2.43, 4.14, 34.24], [4.08, 5.51, 32.94], [0.01, 5.52, 32.37], [2.92, 4.14, 32.37], [1.78, 5.52, 31.82], [3.43, 4.14, 30.51], [5.29, 4.13, 30.11], [2.3, 5.55, 29.93], [1.22, 4.14, 29.28], [2.29, 8.3, 47.21], [4.07, 8.29, 46.7], [1.32, 6.91, 46.62], [0.04, 8.29, 46.25], [1.6, 6.91, 44.78], [3.37, 6.91, 44.29], [0.44, 8.3, 44.32], [5.14, 6.91, 43.79], [0.92, 8.3, 42.46], [2.69, 8.29, 41.93], [5.61, 6.91, 41.93], [4.46, 8.29, 41.4], [0.24, 6.92, 40.08], [2.01, 6.91, 39.55], [4.93, 8.3, 39.55], [3.78, 6.9, 39.02], [5.41, 8.3, 37.7], [1.33, 8.29, 37.17], [4.25, 6.91, 37.17], [3.1, 8.29, 36.64], [4.73, 6.92, 35.32], [0.66, 6.91, 34.78], [3.58, 8.3, 34.79], [2.43, 6.9, 34.26], [4.06, 8.29, 32.96], [-0.01, 8.3, 32.43], [2.93, 6.9, 32.41], [1.76, 8.29, 31.94], [3.44, 6.94, 30.59], [5.27, 6.92, 30.1], [2.2, 8.3, 30.16], [1.22, 6.95, 29.44], [2.29, 2.75, 47.21], [4.07, 2.74, 46.7], [1.32, 1.36, 46.62], [0.04, 2.75, 46.25], [1.6, 1.36, 44.78], [3.37, 1.36, 44.29], [0.44, 2.75, 44.32], [5.14, 1.36, 43.79], [0.92, 2.75, 42.46], [2.69, 2.75, 41.93], [5.61, 1.36, 41.93], [4.46, 2.74, 41.4], [0.24, 1.37, 40.08], [2.01, 1.36, 39.55], [4.93, 2.75, 39.55], [3.78, 1.35, 39.02], [5.41, 2.76, 37.7], [1.33, 2.75, 37.17], [4.25, 1.36, 37.17], [3.1, 2.74, 36.64], [4.73, 1.37, 35.32], [0.66, 1.36, 34.78], [3.58, 2.75, 34.79], [2.43, 1.37, 34.26], [4.08, 2.76, 32.94], [0.01, 2.75, 32.38], [2.93, 1.37, 32.42], [1.78, 2.76, 31.83], [3.45, 1.33, 30.61], [5.28, 1.35, 30.09], [2.3, 2.72, 29.96], [1.25, 1.33, 29.44]], "largest_force_eV_per_A": 0.014}, "run_times": ["structure search with the learned potential PET-MAD and D3 (140 atoms): 218 s on 16 vCPUs (AMD EPYC).", "r²SCAN+rVV10 potentials and edges of a bulk crystal in our DFT code, 2 runs (4 atoms): 5 to 6 s each on 16 vCPUs (AMD EPYC).", "HSE06 band edges of a bulk crystal in our DFT code, 2 runs (4 atoms): 6 to 7 s each on 16 vCPUs (AMD EPYC).", "r²SCAN+rVV10 relaxation of a slab in our DFT code, 3 runs (44 to 140 atoms): 41 to 426 s each on 16 vCPUs (AMD EPYC, Intel Xeon).", "r²SCAN+rVV10 single point of a slab in our DFT code, 3 runs (44 to 140 atoms): 29 to 226 s each on 16 vCPUs (AMD EPYC, Intel Xeon)."]}